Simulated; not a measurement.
{"property": "local vibrational modes of a defect", "host": "zinc-blende CdTe", "formula": "CdTe", "defect": "F on a site of Te", "symbol": "F_Te", "charge": "-1", "space_group_of_the_host": "F-43m", "series": ["Local modes of an atom on a site of Te in zinc-blende CdTe", "Local modes of F_Te in zinc-blende CdTe, by charge", "Local modes of F_Te(-1) across hosts"], "method": "Every value is calculated by DFT, and not measured, in the plane-wave PAW program VASP 6.6.1, and is in the meta-GGA r²SCAN unless it's under another method's name. The cell has 64 sites, on the lattice of r²SCAN in our DFT code, with a shifted 2×2×2 k-mesh, a cutoff of 500 eV and the PAW files Cd_GW, F_GW_new and Te_GW. Its charge has a uniform background, and its forces no correction for that. Each run began with a rough one in PBEsol, from neutral atoms, whose mismatch in charge can set off a BRMIX warning there. The form and spin that it starts from were the lowest at this charge in HSE06, in a search of many sites, shapes and spins in our DFT code, on an earlier build, in which this charge is stable for some Fermi levels. That leaves out states whose carrier spreads into the host's bands. Such a search misses a lower form in about 4% of cases. r²SCAN relaxed that start, and moved the light atom (F#1) by ±0.02 Å along three axes. The other force constants began as the perfect supercell's in r²SCAN, with guessed springs for new bonds. Those that a local mode needs were then calculated, by further moves along it, until at least 95% of it lay along calculated moves. That analysis is by our own code. To compare methods, r²SCAN, the screened hybrid HSE06 and the GGAs PBEsol and RPBE were each set to relax the defect in a cell of 64 sites with one k-point, and to move it there along the highest of those modes, up to three (only the highest of a degenerate set), allowing for a small change in their shape. All keep that one lattice. Each method's own would change its values. There is no dispersion term, spin–orbit coupling, temperature or zero-point expansion of the lattice.", "lab_check": "For modes of heavier atoms, r²SCAN passed a check against 45 measured lines in semiconductors, with none in an oxide. It found no mode for one. Its harmonic values of the rest were 2.0% off on average and 9% at worst, and its changes between defects in one host were 8% off, with the right sign in 269 of the 270 that were over 3%. HSE06 was about 2% off, and PBEsol and RPBE 3 to 4% too low. Over both H and heavier atoms, 45 isotope shifts were 4.6% off. Most of the measured lines were read in abstracts, reviews and tables, and no mode in a gap of the host's bands was among them.", "known_error": "No larger cell was tried in this host. In silicon, a cell of this size with this k-mesh mostly gave wavenumbers up to 3% lower than one of 216 sites, and another structure for H beside Pt or Ag. Harder PAW files at 950 eV changed 115 defects' modes by 0.5% on average and 7% at most. Moving every atom changed three defects' by at most 0.2%. A mode near a band's edge can count as local in one cell and not in another, and one can be missed if it's weakly localised, above all in a gap, or if it lies mostly on a displaced neighbour. Under 1,000 cm⁻¹ HSE06's values, which come from its forces, are now and then rough. ", "definitions": "A local mode here lies outside the perfect crystal's phonon bands (over 1% above their top, or in a gap and 2.5% clear of them), and has at least 30% of its kinetic energy on the light atoms and their neighbours. The defect's other atoms may have modes of their own, which are given apart, and only where they were calculated and lie over 2% above the bands. The point group is that of the atoms within about 3 Å of the defect, to 0.05 Å. Modes that it makes degenerate are given as one, at their mean, since the cell's shape and its k-points can split them, and can lower the point group too. Wavenumbers are harmonic unless they're called anharmonic, and are for each element's commonest isotope. Whether a mode shows in infrared absorption or Raman scattering isn't calculated. A light atom's force constants and own wavenumbers are with every other atom held, along its three principal axes, and aren't lines of a spectrum. Its quartiles are those of the wavenumbers among which its kinetic energy along that axis is shared once all atoms move. Inside the host's bands these are rough, since they rest mostly on the perfect crystal's force constants, and are no sharp lines. A small v is a vacancy.", "notes": ["In the search this charge was stable over less than 0.15 eV of Fermi levels in HSE06, so it may not occur in equilibrium."], "structure_in_r²SCAN": {"shape": "One F lies between the sites, with 2 Cd at 2.21 Å. A 4-fold site of Te is empty, 1.25 Å from the F. Of the host's other atoms, these have drawn together: Cd–Cd from 4.64 to 2.79 Å.", "point_group": "C2v", "atoms_Å": {"F#1": "0.000 0.000 0.000", "Cd#2": "0.511 -1.525 1.522", "Cd#3": "0.511 1.522 -1.525", "Cd#4": "-2.809 0.982 0.983", "Cd#5": "-2.810 -0.990 -0.989"}, "largest_force_left_eV/Å": 0.005}, "electrons_in_r²SCAN": {"net_spin_μB": 0, "least_gap_within_one_spin_at_the_k_point_eV": 1.58, "energies_of_other_net_spins_above_it_unrelaxed_with_64_sites_and_one_k_point_eV": {"2 μB": 1.72}}, "top_of_the_host's_phonon_bands_in_r²SCAN": "158 cm⁻¹, from the force constants of a perfect cell of 216 sites. Those lack the long-range field of the longest longitudinal optical waves, which may lie higher, or in a gap. Without that field a gap among the optical bands can also close, and a mode in it then isn't listed.", "local_modes": [{"r²SCAN_wavenumber_cm⁻¹": 346, "degeneracy": 1, "lies": "118% above the host's phonon bands", "motion": "F#1 moves to and fro between Cd#2 and Cd#3, lengthening one distance as it shortens the other: an asymmetric stretch.", "shares_of_its_kinetic_energy": {"F#1": 0.93, "Cd#2": 0.03, "Cd#3": 0.03}, "moves_for_a_longest_of_1": {"F#1": "0.00 0.71 -0.71", "Cd#2": "0.01 -0.05 0.05", "Cd#3": "-0.01 -0.05 0.05"}, "changes_of_bonds_with_those_moves": {"F#1–Cd#2": 1.05, "F#1–Cd#3": -1.05}, "direction_of_F#1's_move": "0° from a ⟨110⟩ direction", "by_method_with_64_sites_and_one_k_point_cm⁻¹": {"r²SCAN": 346, "HSE06": 336, "PBEsol": 314, "RPBE": 305}, "methods'_range_as_%_of_their_mean": 12.5}, {"r²SCAN_wavenumber_cm⁻¹": 165, "degeneracy": 1, "lies": "4% above the host's phonon bands, but so near them that the longest longitudinal optical waves, which the cell lacks, may reach it", "shares_of_its_kinetic_energy": {"F#1": 0.38, "Cd#2": 0.18, "Cd#3": 0.18, "Cd#4": 0.04, "Cd#5": 0.04}, "moves_for_a_longest_of_1": {"F#1": "-1.00 0.01 0.01", "Cd#2": "0.06 -0.19 0.19", "Cd#3": "0.06 0.19 -0.19", "Cd#4": "-0.04 0.09 0.09", "Cd#5": "-0.04 -0.09 -0.08"}, "changes_of_bonds_with_those_moves": {"F#1–Cd#2": 0.51, "F#1–Cd#3": 0.51}, "direction_of_F#1's_move": "1° from a ⟨100⟩ direction", "by_method_with_64_sites_and_one_k_point_cm⁻¹": {"r²SCAN": 166, "HSE06": 164, "PBEsol": 158, "RPBE": 159}, "methods'_range_as_%_of_their_mean": 4.8}], "light_atoms_in_r²SCAN": [{"atom": "F#1", "neighbours_Å": {"Cd#2": 2.215, "Cd#3": 2.215}, "angle_between_them_°": 153, "principal_axes": [{"axis": "0.00 -0.71 0.71", "force_constant_eV/Å²": 7.79, "own_wavenumber_cm⁻¹": 334, "quartiles_cm⁻¹": [350, 350, 350]}, {"axis": "1.00 -0.01 -0.01", "force_constant_eV/Å²": 1.22, "own_wavenumber_cm⁻¹": 132, "quartiles_cm⁻¹": [100, 120, 170]}, {"axis": "0.01 0.71 0.71", "force_constant_eV/Å²": 0.48, "own_wavenumber_cm⁻¹": 83, "quartiles_cm⁻¹": [80, 80, 90]}]}], "bonds_by_method_with_64_sites_and_one_k_point_Å": {"mean from F#1 to Cd#2 and Cd#3": {"r²SCAN": 2.214, "HSE06": 2.214, "PBEsol": 2.226, "RPBE": 2.263}}, "host_crystal": {"primitive_cell_Å": ["3.2787 -3.2787 0.0000", "-3.2787 0.0000 -3.2787", "3.2787 3.2787 0.0000"], "supercell_matrices": {"64 sites": [[-2, -4, -2], [-2, 0, 2], [-2, 0, -2]]}}, "run_times": ["r²SCAN relaxation, force constants and local modes, in VASP, in the small cell, on a 2×2×2 k-mesh (64 atoms): 11,577 s on 32 vCPUs (AMD EPYC).", "r²SCAN relaxation and displacements, in VASP, in the small cell (64 atoms): 1,126 s on 32 vCPUs (AMD EPYC).", "HSE06 relaxation and displacements, in VASP, in the small cell (64 atoms): 2,923 s on 32 vCPUs (Intel Xeon).", "PBEsol relaxation and displacements, in VASP, in the small cell (64 atoms): 445 s on 32 vCPUs (AMD EPYC).", "RPBE relaxation and displacements, in VASP, in the small cell (64 atoms): 425 s on 32 vCPUs (Intel Xeon).", "r²SCAN single point at another spin, in VASP, in the small cell (64 atoms): 182 s on 32 vCPUs (AMD EPYC)."]}